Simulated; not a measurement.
{"formula": "In3AlSb4", "space_group": "I-42m", "property": "Seebeck coefficient against doping and temperature", "of": {"carriers": "electrons"}, "method": {"name": "Boltzmann equation at a constant relaxation time, on HSE06's bands with spin–orbit coupling, as our own script fitted them to its levels and r²SCAN's", "program": "The DFT code and BoltzTraP2 26.3.1", "known_error": "In our tests on 16 doped crystals with gaps under 1 eV in r²SCAN, it missed 66 measured coefficients by 20 μV/K in the median, and nine in ten by under 70."}, "notes": ["BoltzTraP2 interpolated the bands from 136 k-points that symmetry leaves distinct, and misses further points near the edges by about 2 meV.", "Each mass is that of one parabolic band with as many electrons and the same conductivity or Seebeck coefficient. Those are of the electrons alone, and count the undoped crystal's own among them.", "The values without an axis are for grains of all orientations side by side.", "While one sign of carrier conducts, the coefficient depends on how the relaxation time changes with energy, and not on its length. The second set of values has scattering in proportion to the density of states, which in doped crystals missed measurements by more, nearly always falling short, and sometimes had the wrong sign.", "Doping only moves the Fermi level in the static crystal's bands, which is crude at 10²¹ per cm³. Phonon drag and polarons are left out, and whether the crystal can be so doped or so heated isn't calculated.", "The remaining notes are on the crystal's structure and ground state.", "Without spin–orbit coupling, a narrow gap in r²SCAN+rVV10 of a compound of Sb, Te, Hg or Tl can be too wide as well as too narrow.", "With spin–orbit coupling a gap in r²SCAN+rVV10 is usually too narrow, so it needn't be nearer the real one than the gap without."], "caution": "Some of these results are doubtful; see the notes after them.", "structure": {"cell": {"a": 6.425, "c": 12.845}, "sites": [["In", "2a", 0, 0, 0], ["In", "4d", 0, 0.5, 0.25], ["Al", "2b", 0, 0, 0.5], ["Sb", "8i", 0.2395, 0.2395, 0.3792]], "relaxed_in": "r²SCAN+rVV10", "starting_structure": "a guess, made by putting other elements into another crystal's structure, and relaxing or resizing it with learned potentials"}, "values": {"net_doping_per_cm3": [1e+18, 1e+19, 1e+20, 1e+21], "seebeck_coefficient_microvolt_per_K": {"300 K": [-125, -46, -64, null], "600 K": [-218, -121, -117, null], "900 K": [-324, -210, -160, null]}, "seebeck_coefficient_with_scattering_by_density_of_states_microvolt_per_K": {"300 K": [-75, 7, -6, null], "600 K": [-142, -7, 29, null], "900 K": [-204, -47, 36, null]}, "seebeck_coefficient_by_axis_microvolt_per_K": {"a": {"300 K": [-125, -46, -66, null], "600 K": [-219, -124, -119, null], "900 K": [-328, -214, -162, null]}, "c": {"300 K": [-124, -45, -60, null], "600 K": [-216, -114, -112, null], "900 K": [-316, -199, -155, null]}}, "conductivity_over_relaxation_time_1e18_per_ohm_m_s": {"300 K": [0.51, 3.4, 18, null], "600 K": [0.44, 3.0, 17, null], "900 K": [0.34, 2.6, 17, null]}, "conductivity_over_relaxation_time_by_axis_1e18_per_ohm_m_s": {"a": {"300 K": [0.52, 3.5, 19, null], "600 K": [0.45, 3.1, 19, null], "900 K": [0.35, 2.7, 18, null]}, "c": {"300 K": [0.48, 3.2, 14, null], "600 K": [0.41, 2.8, 14, null], "900 K": [0.31, 2.3, 14, null]}}, "undoped_seebeck_coefficient_microvolt_per_K": {"600 K": -394, "900 K": -272}, "undoped_seebeck_coefficient_with_scattering_by_density_of_states_microvolt_per_K": {"600 K": -524, "900 K": -346}, "undoped_seebeck_coefficient_by_axis_microvolt_per_K": {"a": {"600 K": -400, "900 K": -282}, "c": {"600 K": -380, "900 K": -252}}, "undoped_conductivity_over_relaxation_time_1e18_per_ohm_m_s": {"600 K": 0.0049, "900 K": 0.07}, "undoped_conductivity_over_relaxation_time_by_axis_1e18_per_ohm_m_s": {"a": {"600 K": 0.005, "900 K": 0.072}, "c": {"600 K": 0.0047, "900 K": 0.066}}, "undoped_carriers_of_each_sign_per_cm3": {"600 K": 9000000000000000.0, "900 K": 1.7e+17}, "fermi_level_above_the_conduction_band_bottom_eV": {"300 K": [0.07, 0.27, 0.47, null], "600 K": [0.03, 0.23, 0.45, null], "900 K": [-0.05, 0.16, 0.41, null]}, "conductivity_mass_in_electron_masses": {"300 K": [0.055, 0.084, 0.16, null], "600 K": [0.065, 0.093, 0.16, null], "900 K": [0.086, 0.11, 0.17, null]}, "seebeck_mass_in_electron_masses": {"300 K": [0.047, 0.071, 0.47, null], "600 K": [0.056, 0.11, 0.47, null], "900 K": [0.095, 0.16, 0.48, null]}, "highest_power_factor_over_relaxation_time_1e10_W_per_m_K2_s": {"300 K": 7.9, "600 K": 27, "900 K": 53}, "doping_at_that_power_factor_per_cm3": {"300 K": 1e+20, "600 K": 2e+20, "900 K": 2e+20}, "seebeck_coefficient_at_that_power_factor_microvolt_per_K": {"300 K": -61, "600 K": -105, "900 K": -135}, "with_a_coefficient_of_at_least_100_microvolt_per_K": {"highest_power_factor_over_relaxation_time_1e10_W_per_m_K2_s": {"300 K": 0.79}, "doping_at_that_power_factor_per_cm3": {"300 K": 8e+17}, "seebeck_coefficient_at_that_power_factor_microvolt_per_K": {"300 K": -136}}, "gap_of_these_bands_eV": 0.64}, "ground_state": {"method": "r²SCAN+rVV10", "program": "dft", "energy_above_hull_meV_per_atom": 1, "magnetic_order": "none"}, "notes_on_the_results": {"notes": ["The bands are r²SCAN's, corrected by a fit to HSE06's own levels at 37 k-points. Near the edges the fit misses a point that is left out of it by about 1 meV, on average.", "The bands have a gap of 0.64 eV, against a gap of 0.38 eV in r²SCAN with spin–orbit coupling.", "Within 0.3 eV of their bottom, the conduction bands have minima at Γ (one valley).", "The undoped values hang on the gap, and the coefficient above all on the assumption that electrons and holes have the same relaxation time. At 600 K they hold only for a perfect crystal, since a real one's defects can outnumber so few carriers. At 300 K the gap is too wide for the sums to give them.", "A null Seebeck coefficient at one doping is where the Fermi level would lie over 0.5 eV beyond the gap, which wasn't calculated.", "The highest power factor is sought among the dopings of 10¹⁷ to 10²¹ per cm³ that give the coefficient the carriers' own sign, and leave the Fermi level within 0.5 eV of the gap. At 300, 600 and 900 K it is still rising at one of those limits. At 300 K its coefficient is under 100 μV/K in size, so the carriers' own conduction of heat would leave a poor thermoelectric."]}, "run_times": {"this_property": ["r²SCAN single point, 2 runs (8 atoms): 7 s (32 k-points) and 11 s (147 k-points) on 4 vCPUs (AMD EPYC).", "r²SCAN single point with band energies, 2 runs (8 atoms, 5×5×5 k-mesh): 11 s (bands at 3 k-points) and 20 s (bands at 61 k-points) on 4 vCPUs (AMD EPYC).", "r²SCAN+SOC single point with band energies, 4 runs (8 atoms, 75 k-points): from 17 s (bands at 20 k-points) to 40 s (bands at 83 k-points) on 16 vCPUs (AMD EPYC), summing to 1.8 min.", "r²SCAN+SOC single point with band energies, 2 runs (8 atoms, 75 k-points): 30 s (bands at 4 k-points) and 35 s (bands at 5 k-points) on 4 vCPUs (AMD EPYC).", "Gaussian-process model of a hybrid's correction to the bands, 3 runs: 2 s each on 4 vCPUs (AMD EPYC), summing to 6 s.", "HSE06+SOC single point with band energies, 2 runs (8 atoms, 16 k-points, light settings): 3.1 min (bands at 18 k-points) and 3.1 min (bands at 14 k-points) on 16 vCPUs (AMD EPYC).", "BoltzTraP2, band interpolation and Boltzmann transport (8 atoms, 12 bands, 136 irreducible k-points): 8 s on 4 vCPUs (AMD EPYC).", "BoltzTraP2, band interpolation and search for valleys (8 atoms, 12 bands, 136 irreducible k-points): 9 s on 4 vCPUs (AMD EPYC).", "Together these used 2.3 vCPU-hours."]}}